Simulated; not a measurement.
{"material": "Fd-3m Si(110) on Pnma GdGaO₃(001)", "family": "junctions of semiconductors and insulators", "design": {"substrate": "GdGaO3", "film": "Si", "fit": 1}, "method": "One abrupt interface between two stoichiometric slabs in vacuum, at 0 K, with the film strained to the substrate. Indices are on the axes of each space group's standard setting. Each crystal was relaxed beforehand in r²SCAN+rVV10 in VASP. The learned potential PET-MAD ranked its faces and endings, and with D3 chose the arrangement, and but for magnetic metals and some other magnets set the film's thinning and inner displacements and each slab's far face, which DFT holds as they are. r²SCAN+rVV10 in our DFT code (PAW, 480 eV, dipole correction) relaxed up to 6 Å on each side of the interface, and the same atoms of each slab alone, for up to three pairs of endings. The values are those of the pair with the highest work of separation less the cost of its two cuts, which is the potential's less what the bare slabs gain in DFT. Band edges are those of the unstrained bulk crystals in HSE06, plus any spin–orbit shift from r²SCAN in VASP, lined up by the atoms' potentials in each slab's middle, and followed to the interface along any field there.", "check_against_measurements": {"summary": "The valence offsets were compared with published measurements on 103 pairs, whatever face was measured, and the conduction offsets on 40, many of them derived from measured gaps. They were 0.91 and 0.93 eV off (root mean square). Half of the valence offsets were within 0.38 eV, but 19 missed by over 1 eV, and the worst by 3.9 eV. Sorted afterwards, those with a face that is said to be made neutral by a partly filled plane, or with a warning of a field, did no better than predicting no change, and those with a gap of over 6 eV were about 1.2 eV off. The work and the dipole are unchecked. About a fifth of the library was added after this comparison: most of its magnets, ordered alloys and semimetals, every crystal of over 24 atoms, and those with Pr, Nd or a noble gas.", "properties": {"valence offset": {"bar": "missed, with a mean error in a change of 0.92 eV, against a bar of 0.35 and 1.76 for predicting no change", "least_change_taken_as_resolved": "0.95 eV"}, "conduction offset": {"bar": "missed, with a mean error in a change of 0.70 eV, against a bar of 0.35 and 1.42 for predicting no change", "least_change_taken_as_resolved": "0.95 eV"}}}, "known_limit": "Where our DFT code holds a lanthanide's 4f shell in the core, it uses pslibrary's PAW files with an added f projector. That projector was set by agreement with VASP, so a repeat in VASP isn't wholly independent. Our DFT code often warns that a k-mesh, which is shifted off Γ, lacks the crystal's symmetry. For 107 bulk crystals with that warning, the HSE06 gaps were within 0.1 eV of VASP's. Its effect on the slabs is untested.", "warnings": ["The 4f electrons of Gd are held in the core, as for a trivalent atom, by pslibrary's PAW files with an added f projector that was set by agreement with VASP.", "Nothing tests how far the two crystals would react in time, or whether this interface could be grown. Other faces, endings or oxygen contents can give very different values."], "caution": "Some of these results are doubtful; see the notes after them.", "substrate": {"formula": "GdGaO3", "space_group": "Pnma", "lattice_lengths_A": [5.528, 7.578, 5.285], "face": "(001)", "cells_in_the_ending": 1, "outer_planes_before_relaxing": "O₂, O at 0.5 Å, Gd₂Ga₂ at 1.0 Å, O at 1.6 Å", "on_the_relaxed_bare_face": "each element's outermost atom lies at a depth of 0.0 Å for O, 0.8 Å for Gd and 0.9 Å for Ga", "hse06_gap_eV": 5.82, "r2scan_rvv10_gap_without_spin_orbit_coupling_eV": 4.77, "spin_orbit_coupling_included": true, "bare_ionisation_energy_eV": 7.56, "bare_electron_affinity_eV": 1.74}, "film": {"formula": "Si", "space_group": "Fd-3m", "lattice_lengths_A": [5.431, 5.431, 5.431], "face": "(110)", "cells_in_the_ending": 1, "outer_planes_before_relaxing": "Si₂, Si₂ at 1.9 Å", "note": "The lattice lengths are the unstrained crystal's, and the bare levels the strained film's.", "hse06_gap_eV": 1.12, "r2scan_rvv10_gap_without_spin_orbit_coupling_eV": 0.72, "spin_orbit_coupling_included": false, "bare_ionisation_energy_eV": 5.53, "bare_electron_affinity_eV": 4.41}, "fit": "2 cells of Si(110) on 1 of GdGaO₃(001), with [001] along [100], in 41.9 Å² and 122 atoms; the film is strained by +1.8% and −1.3% in the plane and −0.2% along its normal", "values": {"valence_offset_eV": 2.65, "conduction_offset_eV": -2.06, "work_of_separation_J_per_m2": 2.12, "shortest_distance_across_A": 1.65, "interface_dipole_eV": 0.61, "alignment": "straddling (type I), with the lower conduction edge in Si and the higher valence edge in Si"}, "standard_errors": {}, "definitions": {"valence_offset_eV": "The film's valence edge less the substrate's.", "conduction_offset_eV": "The film's conduction edge less the substrate's.", "work_of_separation_J_per_m2": "The energy to part the interface into two relaxed slabs, with the film still strained.", "shortest_distance_across_A": "The shortest distance between an atom of the substrate and one of the film.", "interface_dipole_eV": "How far joining raises the film's levels against the substrate's, from where a common vacuum level puts them."}, "search": ["the learned potential PET-MAD, with D3's dispersion, relaxed 32 placings, and has a work of separation of 2.12 J/m² for this one", "GdGaO₃ ends, before relaxing and in one cell of its face, in O₂, O at 0.5 Å, Gd₂Ga₂ at 1.0 Å, O at 1.6 Å", "Si ends, before relaxing and in one cell of its face, in Si₂, Si₂ at 1.9 Å", "the far face of Si, away from the interface, is capped with hydrogen, which the count of atoms includes", "the potential has no spin, and was given Y in place of Gd"], "other_endings": [], "bonding": "shortest distance across 1.65 Å (Si–O, the film's atom first); contacts within 1.17 times their covalent radii and 0.7 Å of both atoms' shortest: Si–O 7.2 per nm² at 1.65–1.73 Å, Si–Ga 2.4 per nm² at 2.42 Å", "structure": {"cell_A": [[5.528, 0.0, 0.0], [0.0, 7.578, 0.0], [0.0, 0.0, 56.0]], "symbols": "O O O Gd Ga Ga Gd O O O O O O Gd Ga Ga Gd O O O O O O Gd Ga Ga Gd O O O O O O Gd Ga Ga Gd O O O O O O Gd Ga Ga Gd O O O O O O Gd Ga Ga Gd O O O O O O Gd Ga Ga Gd O O O Si Si Si Si Si Si Si Si Si Si Si Si Si Si Si Si Si Si Si Si Si Si Si Si H H Si Si Si Si Si Si Si Si Si Si Si Si Si Si Si Si Si Si Si Si Si Si Si Si H H", "substrate_atoms": 70, "positions_from_the_learned_potential_A": [[1.83, 3.61, 7.39], [1.83, 0.18, 7.39], [0.12, 5.68, 7.81], [2.92, 1.9, 8.16], [0.16, 7.55, 8.29], [0.17, 3.82, 8.29], [2.43, 5.69, 8.2], [5.22, 1.9, 8.48], [3.9, 4.18, 9.24], [3.9, 7.19, 9.24], [1.07, 4.14, 9.95], [1.08, 7.22, 9.95], [2.54, 1.89, 10.3], [5.15, 5.68, 10.73], [2.78, 7.57, 10.85], [2.78, 3.8, 10.85], [0.34, 1.89, 10.96], [2.97, 5.68, 11.41], [4.41, 3.35, 11.91], [4.41, 0.44, 11.91], [1.66, 3.4, 12.44], [1.66, 0.39, 12.44], [0.17, 5.68, 12.96], [3.11, 1.89, 13.4], [0.0, 0.0, 13.49], [0.0, 3.79, 13.49], [2.42, 5.68, 13.58], [5.36, 1.89, 14.02], [3.87, 4.18, 14.54], [3.87, 7.19, 14.54], [1.11, 4.18, 15.08], [1.11, 7.19, 15.08], [2.6, 1.89, 15.6], [5.18, 5.68, 16.04], [2.76, 0.0, 16.13], [2.76, 3.79, 16.13], [0.35, 1.89, 16.22], [2.93, 5.68, 16.66], [4.42, 3.4, 17.18], [4.42, 0.39, 17.18], [1.66, 3.4, 17.73], [1.66, 0.39, 17.73], [0.17, 5.68, 18.25], [3.11, 1.89, 18.69], [0.0, 0.0, 18.77], [0.0, 3.79, 18.77], [2.42, 5.68, 18.86], [5.36, 1.89, 19.3], [3.84, 4.17, 19.83], [3.85, 7.2, 19.84], [1.08, 4.18, 20.39], [1.07, 7.19, 20.4], [2.56, 1.89, 20.9], [5.14, 5.68, 21.18], [2.74, 0.02, 21.4], [2.73, 3.77, 21.4], [0.32, 1.87, 21.52], [2.94, 5.68, 21.86], [4.39, 3.3, 22.54], [4.4, 0.46, 22.6], [1.61, 3.39, 23.03], [1.62, 0.39, 23.04], [0.09, 5.66, 23.32], [3.1, 1.91, 23.91], [5.45, 7.42, 24.2], [5.46, 3.9, 24.09], [2.37, 5.75, 23.92], [0.01, 2.0, 24.91], [3.51, 4.06, 25.01], [3.49, 7.43, 25.05], [5.25, 2.05, 47.38], [3.89, 3.94, 47.38], [2.5, 3.94, 45.49], [1.12, 2.04, 45.49], [5.26, 2.04, 43.59], [3.88, 3.93, 43.59], [2.5, 3.93, 41.68], [1.11, 2.04, 41.68], [5.26, 2.04, 39.76], [3.88, 3.93, 39.76], [2.5, 3.93, 37.85], [1.11, 2.04, 37.85], [5.26, 2.04, 35.93], [3.88, 3.93, 35.93], [2.5, 3.93, 34.02], [1.11, 2.04, 34.02], [5.26, 2.04, 32.1], [3.88, 3.93, 32.1], [2.5, 3.93, 30.2], [1.11, 2.05, 30.19], [5.29, 2.05, 28.26], [3.86, 3.92, 28.29], [2.48, 3.96, 26.38], [1.05, 2.01, 26.3], [0.56, 2.05, 48.61], [3.04, 3.94, 48.61], [5.25, 5.84, 47.38], [3.89, 0.15, 47.38], [2.5, 0.15, 45.49], [1.12, 5.83, 45.49], [5.26, 5.83, 43.59], [3.88, 0.14, 43.59], [2.5, 0.14, 41.68], [1.11, 5.83, 41.68], [5.26, 5.83, 39.76], [3.88, 0.14, 39.76], [2.5, 0.14, 37.85], [1.11, 5.83, 37.85], [5.26, 5.83, 35.93], [3.88, 0.14, 35.93], [2.5, 0.14, 34.02], [1.11, 5.83, 34.02], [5.26, 5.83, 32.1], [3.88, 0.14, 32.1], [2.49, 0.15, 30.21], [1.12, 5.83, 30.19], [5.22, 5.83, 28.31], [3.88, 0.17, 28.33], [2.51, 0.07, 26.44], [0.94, 5.87, 26.36], [0.56, 5.84, 48.61], [3.04, 0.15, 48.61]], "relaxed_positions_A": [[1.83, 3.61, 7.39], [1.83, 0.18, 7.39], [0.12, 5.68, 7.81], [2.92, 1.9, 8.16], [0.16, 7.55, 8.29], [0.17, 3.82, 8.29], [2.43, 5.69, 8.2], [5.22, 1.9, 8.48], [3.9, 4.18, 9.24], [3.9, 7.19, 9.24], [1.07, 4.14, 9.95], [1.08, 7.22, 9.95], [2.54, 1.89, 10.3], [5.15, 5.68, 10.73], [2.78, 7.57, 10.85], [2.78, 3.8, 10.85], [0.34, 1.89, 10.96], [2.97, 5.68, 11.41], [4.41, 3.35, 11.91], [4.41, 0.44, 11.91], [1.66, 3.4, 12.44], [1.66, 0.39, 12.44], [0.17, 5.68, 12.96], [3.11, 1.89, 13.4], [0.0, 0.0, 13.49], [0.0, 3.79, 13.49], [2.42, 5.68, 13.58], [5.36, 1.89, 14.02], [3.87, 4.18, 14.54], [3.87, 7.19, 14.54], [1.11, 4.18, 15.08], [1.11, 7.19, 15.08], [2.6, 1.89, 15.6], [5.18, 5.68, 16.04], [2.76, 0.0, 16.13], [2.76, 3.79, 16.13], [0.35, 1.89, 16.22], [2.93, 5.68, 16.66], [4.42, 3.4, 17.18], [4.42, 0.39, 17.18], [1.66, 3.4, 17.73], [1.66, 0.39, 17.73], [0.17, 5.68, 18.25], [3.11, 1.89, 18.69], [0.0, 0.0, 18.77], [0.0, 3.79, 18.77], [2.42, 5.68, 18.86], [5.36, 1.89, 19.3], [3.87, 4.18, 19.82], [3.88, 7.2, 19.84], [1.1, 4.17, 20.37], [1.08, 7.15, 20.36], [2.57, 1.89, 20.86], [5.17, 5.63, 21.35], [2.73, 0.04, 21.36], [2.78, 3.75, 21.39], [0.32, 1.97, 21.57], [2.91, 5.73, 21.84], [4.34, 3.39, 22.47], [4.39, 0.47, 22.62], [1.71, 3.46, 22.99], [1.64, 0.4, 22.95], [-0.08, 5.64, 23.65], [3.14, 1.99, 23.87], [5.49, 7.59, 24.25], [5.18, 4.47, 25.15], [2.27, 5.7, 23.88], [-0.12, 2.58, 25.23], [3.27, 4.16, 25.32], [3.14, 7.42, 25.21], [5.13, 1.88, 47.7], [3.77, 3.77, 47.7], [2.37, 3.77, 45.81], [0.99, 1.87, 45.81], [5.14, 1.87, 43.9], [3.75, 3.76, 43.9], [2.38, 3.76, 41.99], [0.99, 1.86, 42.0], [5.14, 1.87, 40.08], [3.75, 3.76, 40.08], [2.38, 3.76, 38.16], [0.99, 1.86, 38.16], [5.14, 1.87, 36.25], [3.75, 3.76, 36.25], [2.38, 3.76, 34.33], [0.99, 1.86, 34.33], [5.14, 1.87, 32.42], [3.75, 3.76, 32.42], [2.36, 3.75, 30.51], [0.99, 1.85, 30.49], [5.2, 1.84, 28.53], [3.8, 3.71, 28.65], [2.41, 3.83, 26.79], [0.87, 1.98, 26.47], [0.44, 1.88, 48.93], [2.92, 3.77, 48.93], [5.13, 5.67, 47.7], [3.77, -0.02, 47.7], [2.37, -0.02, 45.81], [0.99, 5.66, 45.81], [5.14, 5.66, 43.9], [3.75, -0.03, 43.9], [2.38, -0.03, 41.99], [0.99, 5.65, 42.0], [5.14, 5.65, 40.08], [3.75, -0.03, 40.08], [2.38, -0.03, 38.16], [0.99, 5.65, 38.16], [5.14, 5.65, 36.25], [3.75, -0.03, 36.25], [2.38, -0.03, 34.33], [0.99, 5.65, 34.33], [5.14, 5.65, 32.42], [3.75, -0.03, 32.42], [2.4, -0.01, 30.48], [1.0, 5.67, 30.52], [5.07, 5.68, 28.69], [3.7, 0.01, 28.5], [2.22, 0.01, 26.57], [0.93, 5.62, 26.85], [0.44, 5.67, 48.93], [2.92, -0.02, 48.93]], "largest_force_eV_per_A": 0.078}, "notes_on_the_results": {"warnings": ["Alone, the slab of Si has states deep in its gap, as a face that isn't fully reconstructed does. Its bare levels, the dipole and the work may therefore be far from a real surface's, and so may the line-up where the crystals hardly bond.", "The joined cell has rearranged, moving an atom of Ga in GdGaO₃ by 1.3 Å, and another search could end elsewhere.", "The crystals have begun to react or mix, and the values include that. These atoms have lost at least half of their shortest bonds to their own crystal, and are bonded to the other: 1 O of GdGaO₃ (from Ga to Si)."]}, "run_times": ["structure search with the learned potential PET-MAD and D3 (122 atoms): 285 s on 16 vCPUs (AMD EPYC).", "r²SCAN+rVV10 potentials and edges of a bulk crystal in our DFT code (20 atoms): 6 s on 16 vCPUs (AMD EPYC).", "HSE06 band edges of a bulk crystal in our DFT code (20 atoms): 21 s on 60 vCPUs (AMD EPYC).", "r²SCAN+rVV10 potentials and edges of a bulk crystal in our DFT code (2 atoms): 5 s on 16 vCPUs (Intel Xeon).", "HSE06 band edges of a bulk crystal in our DFT code (2 atoms): 6 s on 16 vCPUs (Intel Xeon).", "r²SCAN+rVV10 relaxation of a slab in our DFT code, 2 runs (70 to 122 atoms): 88 to 1,379 s each on 16 vCPUs (AMD EPYC).", "r²SCAN+rVV10 single point of a slab in our DFT code, 2 runs (70 to 122 atoms): 59 to 279 s each on 16 vCPUs (AMD EPYC).", "r²SCAN+rVV10 relaxation of a slab in our DFT code (52 atoms): 25 s on 16 vCPUs (AMD EPYC).", "r²SCAN+rVV10 single point of a slab in our DFT code (52 atoms): 12 s on 16 vCPUs (AMD EPYC)."]}